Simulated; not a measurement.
{"material": "Pbam PbZrO₃(001) on Pm-3m KMgH₃(110)", "family": "junctions of semiconductors and insulators", "design": {"substrate": "KMgH3", "film": "PbZrO3", "fit": 1}, "method": "One abrupt interface between two stoichiometric slabs in vacuum, at 0 K, with the film strained to the substrate. Indices are on the axes of each space group's standard setting. Each crystal was relaxed beforehand in r²SCAN+rVV10 in VASP. The learned potential PET-MAD ranked its faces and endings, and with D3 chose the arrangement, and but for magnetic metals and some other magnets set the film's thinning and inner displacements and each slab's far face, which DFT holds as they are. r²SCAN+rVV10 in our DFT code (PAW, 480 eV, dipole correction) relaxed up to 6 Å on each side of the interface, and the same atoms of each slab alone, for up to three pairs of endings. The values are those of the pair with the highest work of separation less the cost of its two cuts, which is the potential's less what the bare slabs gain in DFT. Band edges are those of the unstrained bulk crystals in HSE06, plus any spin–orbit shift from r²SCAN in VASP, lined up by the atoms' potentials in each slab's middle, and followed to the interface along any field there.", "check_against_measurements": {"summary": "The valence offsets were compared with published measurements on 103 pairs, whatever face was measured, and the conduction offsets on 40, many of them derived from measured gaps. They were 0.91 and 0.93 eV off (root mean square). Half of the valence offsets were within 0.38 eV, but 19 missed by over 1 eV, and the worst by 3.9 eV. Sorted afterwards, those with a face that is said to be made neutral by a partly filled plane, or with a warning of a field, did no better than predicting no change, and those with a gap of over 6 eV were about 1.2 eV off. The work and the dipole are unchecked. About a fifth of the library was added after this comparison: most of its magnets, ordered alloys and semimetals, every crystal of over 24 atoms, and those with Pr, Nd or a noble gas.", "properties": {"valence offset": {"bar": "missed, with a mean error in a change of 0.92 eV, against a bar of 0.35 and 1.76 for predicting no change", "least_change_taken_as_resolved": "0.95 eV"}, "conduction offset": {"bar": "missed, with a mean error in a change of 0.70 eV, against a bar of 0.35 and 1.42 for predicting no change", "least_change_taken_as_resolved": "0.95 eV"}}}, "warnings": ["Only those faces of PbZrO₃ that have small cells were tried, so it may have one of lower energy.", "Nothing tests how far the two crystals would react in time, or whether this interface could be grown. Other faces, endings or oxygen contents can give very different values."], "caution": "Some of these results are doubtful; see the notes after them.", "substrate": {"formula": "KMgH3", "space_group": "Pm-3m", "lattice_lengths_A": [3.974, 3.974, 3.974], "face": "(110)", "cells_in_the_ending": 1, "outer_planes_before_relaxing": "H, KMgH at 1.4 Å, H₂ at 2.8 Å (the cut goes through a plane of H₂, and leaves it partly filled, with H)", "on_the_relaxed_bare_face": "each element's outermost atom lies at a depth of 0.0 Å for H, 1.0 Å for K and 1.4 Å for Mg", "hse06_gap_eV": 3.62, "r2scan_rvv10_gap_without_spin_orbit_coupling_eV": 3.22, "spin_orbit_coupling_included": false, "bare_ionisation_energy_eV": 5.99, "bare_electron_affinity_eV": 2.37}, "film": {"formula": "PbZrO3", "space_group": "Pbam", "lattice_lengths_A": [5.88, 11.804, 8.193], "face": "(001)", "cells_in_the_ending": 1, "outer_planes_before_relaxing": "O₄, Zr₄O₄ at 0.5 Å, Pb₄O₄ at 2.4 Å", "on_the_relaxed_bare_face": "each element's outermost atom lies at a depth of 0.0 Å for O, 0.6 Å for Zr and 2.4 Å for Pb", "note": "The lattice lengths are the unstrained crystal's, and the bare levels the strained film's.", "hse06_gap_eV": 3.53, "r2scan_rvv10_gap_without_spin_orbit_coupling_eV": 3.12, "spin_orbit_coupling_included": true, "bare_ionisation_energy_eV": 5.96, "bare_electron_affinity_eV": 2.42}, "fit": "1 cell of PbZrO₃(001) on 3 of KMgH₃(110), with [100] along [1-10], in 67.0 Å² and 225 atoms; the film is strained by +1.0% and −4.4% in the plane and +1.2% along its normal", "values": {"valence_offset_eV": 0.35, "conduction_offset_eV": 0.27, "work_of_separation_J_per_m2": 0.97, "shortest_distance_across_A": 2.01, "interface_dipole_eV": 0.32, "alignment": "staggered (type II), with the lower conduction edge in KMgH₃ and the higher valence edge in PbZrO₃"}, "standard_errors": {"valence_offset_eV": 0.06, "conduction_offset_eV": 0.06, "interface_dipole_eV": 0.09}, "definitions": {"valence_offset_eV": "The film's valence edge less the substrate's.", "conduction_offset_eV": "The film's conduction edge less the substrate's.", "work_of_separation_J_per_m2": "The energy to part the interface into two relaxed slabs, with the film still strained.", "shortest_distance_across_A": "The shortest distance between an atom of the substrate and one of the film.", "interface_dipole_eV": "How far joining raises the film's levels against the substrate's, from where a common vacuum level puts them.", "standard_errors": "Rough allowances for tied endings, a field in a slab, charge in r²SCAN's bands or a semimetal's gap on the k-mesh. They aren't statistical, and leave out the method's own error."}, "search": ["the learned potential PET-MAD, with D3's dispersion, relaxed 30 placings of 3 pairs of endings, and has a work of separation of 1.08 J/m² for this one", "KMgH₃ ends, before relaxing and in one cell of its face, in H, KMgH at 1.4 Å, H₂ at 2.8 Å (the cut goes through a plane of H₂, and leaves it partly filled, with H)", "PbZrO₃ ends, before relaxing and in one cell of its face, in O₄, Zr₄O₄ at 0.5 Å, Pb₄O₄ at 2.4 Å"], "other_endings": ["in the same DFT with PbZrO₃ ending in Zr₄O₄, O₄ at 0.5 Å, Pb₄O₄ at 2.3 Å, which ranks 0.01 J/m² behind: valence offset +0.23 eV, conduction offset +0.15 eV, dipole +0.13 eV and work of separation 0.96 J/m², with a bare ionisation energy of 5.89 eV for PbZrO₃ and O–Mg nearest across (its joined cell's furthest atom, of H, moved 2.61 Å; less sure, for a rearranged joined cell, a rearranged bare slab and the start of a reaction or of mixing)", "in the same DFT with PbZrO₃ ending in Pb₄O₄, Zr₄O₄ at 1.9 Å, O₄ at 2.3 Å, which ranks 0.64 J/m² behind: valence offset +0.50 eV, conduction offset +0.42 eV, dipole −0.20 eV and work of separation 0.33 J/m², with a bare ionisation energy of 5.28 eV for PbZrO₃ and Pb–H nearest across (its joined cell's furthest atom, of K, moved 0.75 Å; less sure, for a rearranged bare slab)", "another pair of endings ties with the first, in this ranking or in the potential's alone, so its values could have come first"], "bonding": "shortest distance across 2.01 Å (O–Mg, the film's atom first); contacts within 1.17 times their covalent radii and 0.7 Å of both atoms' shortest: O–Mg 1.5 per nm² at 2.01 Å, Zr–H 6.0 per nm² at 2.02–2.36 Å, O–K 4.5 per nm² at 2.63–2.89 Å", "structure": {"cell_A": [[0.0, 5.619, 0.0], [-11.921, 0.0, 0.0], [0.0, 0.0, 57.6]], "symbols": "H K Mg H H H K Mg H H H K Mg H H H K Mg H H H K Mg H H H K Mg H H H K Mg H H H K Mg H H H K Mg H H H K Mg H H H K Mg H H H K Mg H H H K Mg H H H K Mg H H H K Mg H H H K Mg H H H K Mg H H H K Mg H H H K Mg H H H K Mg H H H K Mg H H Pb Pb Pb Pb O O O O O O O O Zr Zr Zr Zr O O O O Pb Pb Pb Pb O O O O O O O O Zr Zr Zr Zr O O O O Pb Pb Pb Pb O O O O O O O O Zr Zr Zr Zr O O O O Pb Pb Pb Pb O O O O O O O O Zr Zr Zr Zr O O O O Pb Pb Pb Pb O O O O O O O O Zr Zr Zr Zr O O O O Pb Pb Pb Pb O O O O O O O O Zr Zr Zr Zr O O O O", "substrate_atoms": 105, "positions_from_the_learned_potential_A": [[-5.96, 4.11, 6.77], [-7.95, 5.52, 7.79], [-5.96, 2.91, 8.13], [-7.95, 2.63, 8.12], [-5.96, 1.32, 9.31], [-5.96, 4.16, 9.55], [-7.95, 2.78, 10.84], [-5.96, 5.61, 10.8], [-7.95, 0.01, 10.82], [-5.96, 4.21, 12.22], [-5.96, 1.4, 12.22], [-7.95, 0.0, 13.63], [-5.96, 2.81, 13.63], [-7.95, 2.81, 13.63], [-5.96, 1.4, 15.03], [-5.96, 4.21, 15.03], [-7.95, 2.81, 16.44], [-5.96, 0.0, 16.44], [-7.95, 0.0, 16.44], [-5.96, 4.21, 17.84], [-5.96, 1.4, 17.84], [-7.95, 0.0, 19.25], [-5.96, 2.81, 19.25], [-7.95, 2.81, 19.25], [-5.97, 1.41, 20.66], [-5.98, 4.22, 20.65], [-7.96, 2.77, 22.09], [-6.0, 5.62, 22.08], [-7.95, 0.04, 22.09], [-6.07, 4.16, 23.4], [-5.9, 1.39, 23.49], [-7.98, 5.25, 25.34], [-5.77, 2.88, 24.82], [-7.34, 2.21, 25.66], [-5.56, 4.39, 25.89], [-1.99, 4.11, 6.77], [-3.98, 5.52, 7.79], [-1.99, 2.91, 8.13], [-3.98, 2.63, 8.12], [-1.99, 1.32, 9.31], [-1.99, 4.16, 9.55], [-3.98, 2.78, 10.84], [-1.99, 5.61, 10.8], [-3.98, 0.01, 10.82], [-1.99, 4.21, 12.22], [-1.99, 1.4, 12.22], [-3.97, 0.0, 13.63], [-1.99, 2.81, 13.63], [-3.97, 2.81, 13.63], [-1.99, 1.4, 15.03], [-1.99, 4.21, 15.03], [-3.97, 2.81, 16.44], [-1.99, 0.0, 16.44], [-3.97, 0.0, 16.44], [-1.99, 4.21, 17.84], [-1.99, 1.4, 17.84], [-3.97, 0.0, 19.25], [-1.99, 2.81, 19.25], [-3.97, 2.81, 19.25], [-1.98, 1.4, 20.58], [-1.97, 4.21, 20.65], [-4.03, 2.82, 21.94], [-1.99, 0.04, 21.95], [-3.98, 5.62, 22.01], [-2.02, 4.41, 23.46], [-2.01, 1.52, 23.2], [-3.86, 0.17, 24.78], [-2.03, 2.88, 24.53], [-3.91, 2.88, 24.55], [-1.96, 1.65, 25.78], [-9.94, 4.11, 6.77], [-0.0, 5.52, 7.79], [-9.93, 2.91, 8.13], [-0.0, 2.63, 8.12], [-9.94, 1.32, 9.31], [-9.94, 4.16, 9.55], [-0.0, 2.78, 10.84], [-9.93, 5.61, 10.8], [-0.0, 0.01, 10.82], [-9.93, 4.21, 12.22], [-9.93, 1.4, 12.22], [0.0, 0.0, 13.63], [-9.93, 2.81, 13.63], [0.0, 2.81, 13.63], [-9.93, 1.4, 15.03], [-9.93, 4.21, 15.03], [0.0, 2.81, 16.44], [-9.93, 0.0, 16.44], [0.0, 0.0, 16.44], [-9.93, 4.21, 17.84], [-9.93, 1.4, 17.84], [0.0, 0.0, 19.25], [-9.93, 2.81, 19.25], [0.0, 2.81, 19.25], [-9.93, 1.42, 20.72], [-9.92, 4.22, 20.68], [-11.85, 2.83, 22.0], [-9.89, 5.6, 22.16], [-11.9, 0.02, 22.09], [-9.8, 4.13, 23.5], [-9.91, 1.42, 23.79], [-0.26, 0.23, 24.79], [-10.23, 2.97, 25.1], [-0.13, 2.95, 24.62], [-10.55, 4.69, 25.79], [-7.82, 4.04, 50.83], [-11.2, 2.05, 50.52], [-5.07, 1.23, 50.83], [-1.7, 4.86, 50.52], [-11.4, 4.38, 50.52], [-7.17, 1.94, 50.37], [-1.49, 1.57, 50.52], [-5.71, 4.75, 50.37], [-9.07, 3.5, 48.93], [-3.81, 0.69, 48.93], [-3.22, 3.47, 48.67], [-9.67, 0.66, 48.68], [-2.05, 1.82, 48.53], [-4.97, 4.57, 48.41], [-7.92, 1.75, 48.41], [-10.84, 4.63, 48.53], [-0.1, 2.73, 48.4], [-6.39, 3.21, 47.89], [-6.49, 0.4, 47.89], [-0.86, 5.54, 48.4], [-7.88, 4.44, 46.4], [-10.95, 1.9, 46.39], [-5.0, 1.63, 46.4], [-1.95, 4.7, 46.39], [-10.65, 4.31, 46.45], [-8.41, 2.03, 46.37], [-2.23, 1.49, 46.45], [-4.48, 4.84, 46.37], [-6.62, 3.38, 44.61], [-0.31, 2.94, 44.61], [-0.66, 0.13, 44.6], [-6.27, 0.57, 44.6], [-4.96, 4.54, 44.32], [-1.96, 1.79, 44.32], [-10.92, 4.6, 44.32], [-7.93, 1.73, 44.32], [-3.46, 3.17, 44.16], [-9.43, 0.36, 44.13], [-9.42, 3.17, 43.89], [-3.47, 0.36, 43.9], [-7.96, 4.35, 42.25], [-10.88, 1.98, 42.26], [-4.89, 1.56, 42.25], [-2.03, 4.77, 42.26], [-11.32, 4.44, 42.26], [-7.53, 1.89, 42.26], [-1.6, 1.67, 42.26], [-5.33, 4.66, 42.26], [-9.43, 3.16, 40.62], [-3.46, 0.36, 40.62], [-3.47, 3.16, 40.35], [-9.42, 0.35, 40.38], [-1.96, 1.79, 40.19], [-4.96, 4.54, 40.19], [-7.93, 1.73, 40.19], [-10.92, 4.6, 40.19], [-0.31, 2.95, 39.9], [-6.62, 3.39, 39.9], [-6.27, 0.58, 39.91], [-0.66, 0.13, 39.91], [-7.89, 4.4, 38.11], [-10.95, 1.94, 38.11], [-4.95, 1.6, 38.11], [-1.97, 4.73, 38.11], [-10.54, 4.31, 38.11], [-8.32, 2.03, 38.11], [-2.35, 1.48, 38.11], [-4.58, 4.85, 38.11], [-6.62, 3.38, 36.32], [-0.31, 2.94, 36.32], [-0.66, 0.13, 36.3], [-6.27, 0.57, 36.31], [-4.96, 4.54, 36.03], [-1.96, 1.79, 36.03], [-10.92, 4.6, 36.03], [-7.93, 1.73, 36.03], [-3.46, 3.17, 35.86], [-9.43, 0.36, 35.84], [-9.42, 3.17, 35.6], [-3.47, 0.36, 35.6], [-7.96, 4.35, 33.96], [-10.88, 1.98, 33.96], [-4.89, 1.56, 33.96], [-2.03, 4.77, 33.97], [-11.32, 4.44, 33.96], [-7.53, 1.89, 33.96], [-1.6, 1.67, 33.96], [-5.33, 4.66, 33.96], [-9.43, 3.16, 32.32], [-3.46, 0.36, 32.32], [-3.41, 3.19, 32.02], [-9.46, 0.36, 32.08], [-1.96, 1.75, 31.89], [-4.97, 4.55, 31.89], [-7.94, 1.75, 31.88], [-10.92, 4.58, 31.89], [-0.29, 2.9, 31.57], [-6.56, 3.31, 31.61], [-6.33, 0.52, 31.6], [-0.67, 0.08, 31.62], [-7.9, 4.6, 29.78], [-11.06, 1.86, 29.74], [-5.03, 1.71, 29.73], [-1.96, 4.62, 29.74], [-10.51, 4.25, 29.8], [-8.39, 2.02, 29.8], [-2.26, 1.43, 29.81], [-4.55, 4.83, 29.84], [-6.63, 3.39, 28.19], [-0.47, 3.06, 28.03], [-0.41, 0.26, 27.75], [-6.3, 0.59, 28.0], [-4.91, 4.57, 27.85], [-2.04, 1.69, 27.79], [-10.83, 4.53, 27.77], [-7.98, 1.84, 27.83], [-3.62, 2.98, 27.76], [-9.14, 0.11, 27.75], [-9.6, 2.87, 27.01], [-3.35, 0.15, 27.36]], "relaxed_positions_A": [[-5.96, 4.11, 6.77], [-7.95, 5.52, 7.79], [-5.96, 2.91, 8.13], [-7.95, 2.63, 8.12], [-5.96, 1.32, 9.31], [-5.96, 4.16, 9.55], [-7.95, 2.78, 10.84], [-5.96, 5.61, 10.8], [-7.95, 0.01, 10.82], [-5.96, 4.21, 12.22], [-5.96, 1.4, 12.22], [-7.95, 0.0, 13.63], [-5.96, 2.81, 13.63], [-7.95, 2.81, 13.63], [-5.96, 1.4, 15.03], [-5.96, 4.21, 15.03], [-7.95, 2.81, 16.44], [-5.96, 0.0, 16.44], [-7.95, 0.0, 16.44], [-5.96, 4.21, 17.84], [-5.96, 1.4, 17.84], [-7.95, 0.0, 19.25], [-5.96, 2.81, 19.25], [-7.95, 2.81, 19.25], [-5.96, 1.41, 20.66], [-5.98, 4.22, 20.65], [-7.96, 2.78, 22.09], [-6.0, 5.62, 22.09], [-7.95, 0.05, 22.06], [-6.1, 4.16, 23.41], [-5.89, 1.39, 23.51], [-7.97, 5.27, 25.37], [-5.78, 2.89, 24.83], [-7.37, 2.24, 25.65], [-5.58, 4.38, 25.92], [-1.99, 4.11, 6.77], [-3.98, 5.52, 7.79], [-1.99, 2.91, 8.13], [-3.98, 2.63, 8.12], [-1.99, 1.32, 9.31], [-1.99, 4.16, 9.55], [-3.98, 2.78, 10.84], [-1.99, 5.61, 10.8], [-3.98, 0.01, 10.82], [-1.99, 4.21, 12.22], [-1.99, 1.4, 12.22], [-3.97, 0.0, 13.63], [-1.99, 2.81, 13.63], [-3.97, 2.81, 13.63], [-1.99, 1.4, 15.03], [-1.99, 4.21, 15.03], [-3.97, 2.81, 16.44], [-1.99, 0.0, 16.44], [-3.97, 0.0, 16.44], [-1.99, 4.21, 17.84], [-1.99, 1.4, 17.84], [-3.97, 0.0, 19.25], [-1.99, 2.81, 19.25], [-3.97, 2.81, 19.25], [-1.98, 1.38, 20.58], [-1.97, 4.2, 20.66], [-4.04, 2.82, 21.95], [-1.99, 0.04, 21.97], [-3.99, 5.61, 22.01], [-2.03, 4.43, 23.49], [-2.01, 1.54, 23.2], [-3.87, 0.17, 24.81], [-2.03, 2.88, 24.53], [-3.92, 2.89, 24.56], [-1.98, 1.68, 25.82], [-9.94, 4.11, 6.77], [-0.0, 5.52, 7.79], [-9.93, 2.91, 8.13], [-0.0, 2.63, 8.12], [-9.94, 1.32, 9.31], [-9.94, 4.16, 9.55], [-0.0, 2.78, 10.84], [-9.93, 5.61, 10.8], [-0.0, 0.01, 10.82], [-9.93, 4.21, 12.22], [-9.93, 1.4, 12.22], [0.0, 0.0, 13.63], [-9.93, 2.81, 13.63], [0.0, 2.81, 13.63], [-9.93, 1.4, 15.03], [-9.93, 4.21, 15.03], [0.0, 2.81, 16.44], [-9.93, 0.0, 16.44], [0.0, 0.0, 16.44], [-9.93, 4.21, 17.84], [-9.93, 1.4, 17.84], [0.0, 0.0, 19.25], [-9.93, 2.81, 19.25], [0.0, 2.81, 19.25], [-9.93, 1.42, 20.73], [-9.92, 4.22, 20.68], [-11.83, 2.83, 22.02], [-9.88, 5.6, 22.19], [-11.89, 0.01, 22.11], [-9.75, 4.12, 23.52], [-9.89, 1.4, 23.82], [-0.26, 0.24, 24.84], [-10.2, 2.96, 25.14], [-0.12, 2.95, 24.64], [-10.53, 4.69, 25.81], [-7.83, 4.03, 50.88], [-11.21, 2.03, 50.57], [-5.08, 1.22, 50.88], [-1.71, 4.84, 50.57], [-11.41, 4.36, 50.57], [-7.18, 1.92, 50.42], [-1.5, 1.56, 50.57], [-5.73, 4.73, 50.42], [-9.08, 3.49, 48.98], [-3.83, 0.68, 48.99], [-3.23, 3.46, 48.72], [-9.68, 0.65, 48.73], [-2.06, 1.8, 48.58], [-4.98, 4.55, 48.46], [-7.93, 1.74, 48.46], [-10.85, 4.61, 48.58], [-0.11, 2.72, 48.45], [-6.41, 3.19, 47.94], [-6.51, 0.38, 47.94], [-0.88, 5.53, 48.45], [-7.89, 4.43, 46.45], [-10.96, 1.88, 46.45], [-5.02, 1.62, 46.45], [-1.96, 4.68, 46.44], [-10.66, 4.29, 46.5], [-8.42, 2.01, 46.42], [-2.25, 1.48, 46.51], [-4.49, 4.83, 46.42], [-6.63, 3.37, 44.66], [-0.32, 2.93, 44.66], [-0.68, 0.12, 44.65], [-6.29, 0.56, 44.66], [-4.98, 4.53, 44.37], [-1.97, 1.77, 44.37], [-10.93, 4.59, 44.38], [-7.94, 1.72, 44.37], [-3.47, 3.16, 44.21], [-9.44, 0.35, 44.18], [-9.43, 3.16, 43.94], [-3.48, 0.35, 43.95], [-7.98, 4.34, 42.3], [-10.89, 1.96, 42.31], [-4.9, 1.55, 42.31], [-2.04, 4.76, 42.31], [-11.33, 4.43, 42.31], [-7.55, 1.88, 42.31], [-1.61, 1.65, 42.31], [-5.35, 4.65, 42.31], [-9.44, 3.15, 40.67], [-3.48, 0.34, 40.67], [-3.48, 3.15, 40.4], [-9.43, 0.34, 40.43], [-1.97, 1.77, 40.24], [-4.98, 4.53, 40.24], [-7.94, 1.72, 40.24], [-10.93, 4.59, 40.24], [-0.32, 2.93, 39.95], [-6.63, 3.37, 39.95], [-6.28, 0.56, 39.96], [-0.67, 0.12, 39.96], [-7.9, 4.38, 38.16], [-10.96, 1.92, 38.16], [-4.96, 1.58, 38.16], [-1.98, 4.72, 38.16], [-10.55, 4.29, 38.16], [-8.33, 2.02, 38.16], [-2.36, 1.46, 38.16], [-4.59, 4.84, 38.16], [-6.63, 3.37, 36.37], [-0.32, 2.93, 36.37], [-0.68, 0.12, 36.35], [-6.29, 0.56, 36.36], [-4.98, 4.53, 36.08], [-1.97, 1.77, 36.08], [-10.93, 4.59, 36.08], [-7.94, 1.72, 36.08], [-3.47, 3.16, 35.91], [-9.44, 0.35, 35.89], [-9.43, 3.16, 35.65], [-3.48, 0.35, 35.65], [-7.98, 4.34, 34.01], [-10.89, 1.96, 34.02], [-4.9, 1.55, 34.01], [-2.04, 4.76, 34.02], [-11.33, 4.43, 34.01], [-7.55, 1.88, 34.01], [-1.61, 1.65, 34.01], [-5.35, 4.65, 34.01], [-9.44, 3.15, 32.38], [-3.48, 0.34, 32.37], [-3.4, 3.19, 32.01], [-9.47, 0.36, 32.11], [-1.97, 1.73, 31.95], [-4.98, 4.54, 31.94], [-7.95, 1.74, 31.94], [-10.93, 4.56, 31.94], [-0.29, 2.87, 31.63], [-6.57, 3.3, 31.66], [-6.34, 0.51, 31.64], [-0.71, 0.04, 31.69], [-7.91, 4.58, 29.83], [-11.06, 1.85, 29.79], [-5.03, 1.69, 29.76], [-2.01, 4.57, 29.84], [-10.52, 4.23, 29.85], [-8.41, 2.03, 29.85], [-2.27, 1.39, 29.86], [-4.55, 4.83, 29.89], [-6.63, 3.36, 28.23], [-0.47, 3.04, 28.11], [-0.41, 0.24, 27.72], [-6.32, 0.56, 28.04], [-4.92, 4.55, 27.89], [-2.04, 1.66, 27.84], [-10.84, 4.51, 27.82], [-8.0, 1.82, 27.89], [-3.62, 2.97, 27.81], [-9.14, 0.08, 27.82], [-9.62, 2.83, 27.06], [-3.38, 0.16, 27.39]], "largest_force_eV_per_A": 0.077}, "notes_on_the_results": {"warnings": ["KMgH₃'s bare levels, and so the dipole, are those of its partly filled plane, and may be far from a real surface's. So may the line-up, where the crystals hardly bond.", "The joined cell has rearranged, moving an atom of H in KMgH₃ by 2.6 Å, and another search could end elsewhere.", "The crystals have begun to react or mix, and the values include that. These atoms have lost at least half of their shortest bonds to their own crystal, and are bonded to the other: 1 H of KMgH₃ (from Mg to Zr).", "Alone, the slab of KMgH₃ has rearranged, moving an atom of H by 2.8 Å, much as in the joined cell. Its bare levels are that slab's, and the work is measured against it."]}, "run_times": ["structure search with the learned potential PET-MAD and D3 (225 atoms): 887 s on 16 vCPUs (AMD EPYC).", "r²SCAN+rVV10 potentials and edges of a bulk crystal in our DFT code, 2 runs (5 to 40 atoms): 7 to 16 s each on 16 vCPUs (AMD EPYC, Intel Xeon).", "HSE06 band edges of a bulk crystal in our DFT code (5 atoms): 4 s on 16 vCPUs (Intel Xeon).", "HSE06 band edges of a bulk crystal in our DFT code (40 atoms): 50 s on 60 vCPUs (AMD EPYC).", "r²SCAN+rVV10 relaxation of a slab in our DFT code, 7 runs (105 to 225 atoms): 47 to 1,267 s each on 16 vCPUs (AMD EPYC, Intel Xeon).", "r²SCAN+rVV10 single point of a slab in our DFT code, 7 runs (105 to 225 atoms): 35 to 219 s each on 16 vCPUs (AMD EPYC, Intel Xeon)."]}